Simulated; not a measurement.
{"formula": "GaSnO(BO3)", "space_group": "Pnma", "property": "orbital make-up of the electronic states", "method": {"name": "r²SCAN, with Löwdin's projections of the states", "program": "our DFT code", "known_error": "In our tests on 61 crystals, our DFT code and VASP agreed within 0.05 eV on a centre and 1 point on a share nine times in ten, but another choice of orbitals often changes a share by 10 to 60% of itself, and typically moves a centre by 0.1 eV, or by 0.3 for an early metal's d and 0.7 for a metal's p."}, "notes": ["Our DFT code projects the states on free atoms' orbitals, made orthogonal by Löwdin's method, and our own script averages over energy, so counts and shares are approximate.", "A shell's centre is the mean energy of the middle 80% of its filled states, over all its element's atoms, and its marks are the means around their 10% and 90% points. Its count includes its share of the bonds, so a formally empty shell has one too.", "What a shell has below the lowest energy that is counted, as in the 2s bands of N, O and F, is left out, so its count can be short.", "Energies are from the valence-band top, and states are counted down to −12 eV, or −17 for Ga 4s and Sn 5s. A shell may have gaps between its marks, so its centre is a mean and needn't be a level. Weight in a distant band can pull a mark far out, and the centre too.", "The shares of the highest filled and the lowest empty state are means over any states that are degenerate with them. Those within 0.3 eV can differ, since a flatter band nearby can outweigh that state.", "The rest of the states lies in shells that aren't named, such as most elements' outer s, or in no orbital, as between the atoms.", "These states are calculated without spin–orbit coupling, which would split Sn 5p.", "The remaining notes are on the crystal's structure and ground state.", "The gap in r²SCAN is typically 20 to 30% too narrow, by our tests."], "values": {"filled_shells": {"Ga 4s": {"electrons_per_atom": 0.5, "centre_eV": -7.36, "lower_mark_eV": -8.8, "upper_mark_eV": -4.1}, "Ga 4p": {"electrons_per_atom": 0.8, "centre_eV": -5.45, "lower_mark_eV": -8.1, "upper_mark_eV": -2.8}, "Sn 5s": {"electrons_per_atom": 1.6, "centre_eV": -4.07, "lower_mark_eV": -8.2, "upper_mark_eV": -0.4}, "Sn 5p": {"electrons_per_atom": 1.2, "centre_eV": -3.08, "lower_mark_eV": -6.5, "upper_mark_eV": -0.5}, "B 2p": {"electrons_per_atom": 1.1, "centre_eV": -5.8, "lower_mark_eV": -7.8, "upper_mark_eV": -3.8}, "O 2p": {"electrons_per_atom": 4.9, "centre_eV": -4.23, "lower_mark_eV": -7.8, "upper_mark_eV": -2.0}}, "shares_within_0.3_eV_of_the_valence_band_top_percent": {"Sn 5s": 41, "O 2p": 37, "Sn 5p": 19, "B 2p": 1, "the rest": 2}, "shares_within_0.3_eV_of_the_conduction_band_bottom_percent": {"Sn 5p": 69, "O 2p": 11, "Sn 5s": 3, "Ga 4p": 2, "B 2p": 1, "Ga 4s": 1, "the rest": 14}, "shares_of_the_highest_filled_state_percent": {"Sn 5s": 42, "O 2p": 38, "Sn 5p": 17, "B 2p": 1, "the rest": 1}, "shares_of_the_lowest_empty_state_percent": {"Sn 5p": 69, "O 2p": 9, "Sn 5s": 4, "Ga 4p": 2, "B 2p": 1, "Ga 4s": 1, "the rest": 14}}, "structure": {"cell": {"a": 7.317, "b": 5.842, "c": 7.918}, "sites": [["Ga", "4a", 0, 0, 0], ["Sn", "4c", 0.0953, 0.25, 0.3589], ["B", "4c", 0.278, 0.25, 0.7699], ["O", "4c", 0.1655, 0.25, 0.908], ["O", "4c", 0.4018, 0.25, 0.3738], ["O", "8d", 0.1637, 0.5456, 0.2001]], "relaxed_in": "r²SCAN", "starting_structure": "a guess, made by putting other elements into another crystal's structure, and relaxing or resizing it with learned potentials"}, "ground_state": {"method": "r²SCAN", "program": "our DFT code", "energy_above_hull_meV_per_atom": 0, "magnetic_order": "none"}, "run_times": {"this_property": ["Our DFT code, r²SCAN single point with density of states (28 atoms, 80 k-points, 560-point k-mesh for the density of states): 46 s on 16 vCPUs (AMD EPYC)."]}}